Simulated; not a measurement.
{"film": "amorphous In–Ga–Zn oxide (In:Ga:Zn = 1:2:1)", "defect": "one added F", "series": "Added F atoms in amorphous In–Ga–Zn oxide (In:Ga:Zn = 1:2:1), from site to site", "method": "Plane-wave PAW DFT in our DFT code, at the one k-point (¼, ¼, ¼) and at the film's own fixed lattice. r²SCAN found the structures, with the middle of a smooth cutoff at 330 eV in the searches and then at 540 eV. HSE06, DD-PBE0 and HISS are single points at those structures, at 510 eV. DD-PBE0 has 1/ε∞ = 0.287 of exact exchange, by the film's calculated ε∞, and HISS is a double range-separated hybrid. An even number of electrons was relaxed without spin, and then tested for a lower magnetic state in r²SCAN, but not in the hybrids. \"HSE06, relaxed\" is no single point, but has each structure converged again in HSE06. At each charge DFT relaxed starting structures about the site. Where a first round of those gave a form of the wanted sort, with an even number of electrons, a learned potential proposed more. The lowest form of that sort was taken, which needn't be the lowest in the cell. Where hops were searched, it then settled, step by step, into any lower minimum that it reaches with its charge kept, either over less than 0.2 eV or, if that minimum is no hop away, by a way no higher than its lowest hop. The film wasn't annealed about it. Only the ion F⁻ was searched, between the film's atoms or in the place of an O that it pushes out. The first starts lay within about 3.5 Å of the chosen O, and were followed wherever they relaxed to. A hop moves the defect by over 1.5 Å, or changes which anions are bonded to each other. It keeps its charge all the way, and in r²SCAN has a barrier back of at least 0.15 eV. Ways on which the charge leaves for a band weren't aimed at, and don't count. A move of under 2.5 Å counts only if the ion both loses a metal and gains one. Changing places with an O was hardly searched. A hop may only cross the void that it's in, and leaving that can take several times as much, so the lowest doesn't show how mobile it is. A hop's barrier is r²SCAN's highest saddle over the start, with no zero-point energy or correction for images. Where it has several, those within 0.1 eV of that one were tested too, and some lower ones, as where its prefactor is large. Its rate adds the waiting time over any of them that lengthens the wait by a quarter or more in some method. An untested one may still be the slowest. A rate is along that one way, and counts no time in any minimum but the start. A hop's end may fall further. A single hop may be undone, so these aren't the activation energies of diffusion. Climbing-image nudged elastic bands (NEBs) ran towards the likeliest neighbouring minima. A saddle was sought at each hump, and any that converged was relaxed down both sides, until saddles, or NEBs with no hump, joined the two ends, or a few rounds had run. The lowest hops found are given, with each sort of end in turn. Rates are from harmonic transition-state theory with quantum modes and no thermal expansion, times Skodje and Truhlar's tunnelling factor for a parabolic barrier. A prefactor is one saddle's rate divided by exp(−barrier/kT), so it includes the zero-point energy, which the barrier leaves out. Every method's rate has r²SCAN's prefactor, in which any other mode within 15 cm⁻¹ of zero counts as 15. The modes are the whole cell's, at the lower cutoff. Structures and charges are r²SCAN's. A way that was still unjoined after a few rounds of NEBs was dropped, unless those put it under every joined hop, in which case more were run. In, Ga and Zn count as bonded to O, F or N within 2.65, 2.35 and 2.5 Å, and to Cl within 0.35 more. Two anions are bonded within 2.1 Å, or 2.3 with Cl. A metal's count of O leaves out an added O₂. Its bond to O is broken or made if it passes that length by 0.15 Å on both sides.", "film's_making": "The film is modelled by 8 cubic, periodic and stoichiometric cells of 171 atoms, with no surface and no hydrogen of their own. A learned potential cooled each from a melt, at 10 K/ps from 1,900 to 700 K, at no pressure. r²SCAN relaxed the cells to zero pressure, though a cube keeps a shear stress of about 1 GPa, and aged them: it put a vacancy (neutral, and +2) or a proton at each O, or a hydride beside each metal atom, relaxed, undid that and relaxed again, and kept any form that was over 0.04 eV lower with no O–O or metal–metal bond. A wider search can still find lower ones. A sputtered or ALD film isn't made so, and its structure may differ.", "known_errors": "At 14 sites of seven such defects in two compositions, r²SCAN's search was repeated with about twice the starts and paths. Two, of F and Cl in an O's place, found lower starts and hadn't ended. Of the others' 14 lowest barriers, eight stayed within 0.05 eV, and six fell, by 3 to 23%, so a lower hop is often missed. Converged again in cells four times as large, in r²SCAN at the lower cutoff, 13 barriers moved by 0.06 eV (root mean square; 4% of their mean), and one of them by about 20%. Another, which moves 26 atoms, didn't converge there. At the same structures, 94 r²SCAN barriers, none of them O₂'s, differed in VASP by 0.05 eV (root mean square; 4% of their mean), and the oxide ion's by 9%. Against the RPA at the same structures, 131 barriers of F, Cl, N₂ and the oxide ion differed by 8% in r²SCAN, 4% in HSE06, 5% in DD-PBE0 and 14% in HISS (root mean squares, over their mean of 1.3 eV). These defects' prefactors weren't tested, and nor was the harmonic approximation.", "lab_check": "We know of no measured barrier or rate that is surely this defect's, so these values are unchecked.", "cell": {"atoms": "In18 Ga36 Zn18 O99", "side_Å": 12.97, "film's_density_g/cm³": 5.66}, "site": "cell 4, site 90, an O that was chosen at random, apart from its cell's others", "charges": [{"charge": "−1", "start": {"it_is": "a fluoride ion", "its_anions": [{"atom": "F", "its_metals_(and_how_many_O_each_has)": "Ga at 1.91 Å (4 O)", "Bader_charge_e": -0.81}]}, "search": "21 relaxations at neighbouring places, 14 NEBs and 16 saddles, some of which may be the same", "hops": [{"hop": "F moves to another place", "its_move_Å": 3.4, "its_metals": {"kept": "none", "lost": "Ga", "gained": "GaZn2"}, "saddles_on_the_way": 1, "film's_change": {"furthest_move": "F by 3.40 Å", "move_over_0.5_Å": "1 F and 3 O", "bonds_broken": "2 Ga–O", "bonds_made": "2 In–O, 1 Ga–O and 1 Zn–O"}, "saddle": {"its_unstable_mode_moves_most": "F", "its_anions": [{"atom": "F", "its_metals_(and_how_many_O_each_has)": "Ga at 2.05 Å (4 O), Ga at 2.23 Å (4 O), Zn at 2.46 Å (4 O), Zn at 2.47 Å (4 O)", "Bader_charge_e": -0.82}], "atoms_within_3.5_Å_of_the_moving_F_xyz": "F 0.00 0.00 0.00; Ga 0.50 -0.11 1.98; Ga 2.00 0.66 -0.74; O 2.06 0.60 1.11; Zn -0.02 -2.45 0.28; Zn -0.62 2.06 -1.21; O 0.82 0.98 -2.16; O -0.67 -1.56 1.87; Zn -1.69 -0.78 -1.84; O -2.22 0.93 -1.25; O -0.99 -2.53 -1.40; O 0.18 3.21 0.12; In -2.69 -1.32 1.74; O -0.19 1.05 3.30; O 1.89 -2.91 -0.12", "imaginary_wavenumber_cm⁻¹": 83}, "end": {"it_is": "a fluoride ion", "its_anions": [{"atom": "F", "its_metals_(and_how_many_O_each_has)": "Ga at 1.95 Å (4 O), Zn at 2.10 Å (4 O), Zn at 2.34 Å (4 O)", "Bader_charge_e": -0.81}]}, "end_over_the_start_eV": {"r²SCAN": 0.41, "HSE06": 0.47, "DD-PBE0": 0.47, "HISS": 0.51, "HSE06, relaxed": 0.47}, "barrier_eV": {"r²SCAN": 0.65, "HSE06": 0.72, "DD-PBE0": 0.73, "HISS": 0.82, "HSE06, relaxed": 0.72}, "barrier's_range_across_methods": {"eV": 0.17, "percent_of_their_mean": 23}, "zero-point_change_eV": -0.02, "rates": {"100 °C": {"prefactor_THz": 0.44, "log10_of_the_rate_per_second": {"r²SCAN": 2.9, "HSE06": 1.9, "DD-PBE0": 1.8, "HISS": 0.6, "HSE06, relaxed": 1.9}, "range_in_decades": 2.2}, "250 °C": {"prefactor_THz": 0.39, "log10_of_the_rate_per_second": {"r²SCAN": 5.3, "HSE06": 4.7, "DD-PBE0": 4.5, "HISS": 3.7, "HSE06, relaxed": 4.6}, "range_in_decades": 1.6}, "400 °C": {"prefactor_THz": 0.37, "log10_of_the_rate_per_second": {"r²SCAN": 6.7, "HSE06": 6.2, "DD-PBE0": 6.1, "HISS": 5.5, "HSE06, relaxed": 6.2}, "range_in_decades": 1.2}}}, {"hop": "F moves to another place", "its_move_Å": 3.21, "its_metals": {"kept": "none", "lost": "Ga", "gained": "Ga2Zn"}, "saddles_on_the_way": 1, "film's_change": {"furthest_move": "F by 3.21 Å", "move_over_0.5_Å": "1 F and 2 O", "bonds_broken": "1 Ga–O", "bonds_made": "1 In–O, 1 Ga–O and 1 Zn–O"}, "saddle": {"its_unstable_mode_moves_most": "F", "its_anions": [{"atom": "F", "its_metals_(and_how_many_O_each_has)": "Ga at 1.93 Å (4 O)", "Bader_charge_e": -0.8}], "atoms_within_3.5_Å_of_the_moving_F_xyz": "F 0.00 0.00 0.00; Ga -0.32 -1.90 0.11; Ga 2.20 1.07 0.56; O -1.24 -1.36 1.78; O 1.83 -0.36 1.78; O 1.16 -1.99 -1.15; O -0.71 1.37 -2.16; Ga -1.73 1.97 -0.77; Ga 0.27 -0.70 2.73; O -1.93 1.81 1.10; O 2.03 2.25 -0.79; Zn 1.15 1.71 -2.43; Zn -2.46 0.29 2.12; O 0.81 -3.08 1.08; O -1.51 -2.97 -0.78; In 2.61 -2.17 0.51; Ga 1.36 -1.46 -2.87", "imaginary_wavenumber_cm⁻¹": 98}, "end": {"it_is": "a fluoride ion", "its_anions": [{"atom": "F", "its_metals_(and_how_many_O_each_has)": "Ga at 1.94 Å (4 O), Zn at 2.26 Å (4 O), Ga at 2.34 Å (4 O)", "Bader_charge_e": -0.8}]}, "end_over_the_start_eV": {"r²SCAN": 0.04, "HSE06": 0.12, "DD-PBE0": 0.14, "HISS": 0.21, "HSE06, relaxed": 0.12}, "barrier_eV": {"r²SCAN": 0.69, "HSE06": 0.76, "DD-PBE0": 0.79, "HISS": 0.92, "HSE06, relaxed": 0.76}, "barrier's_range_across_methods": {"eV": 0.23, "percent_of_their_mean": 30}, "zero-point_change_eV": -0.04, "rates": {"100 °C": {"prefactor_THz": 1.1, "log10_of_the_rate_per_second": {"r²SCAN": 2.7, "HSE06": 1.8, "DD-PBE0": 1.4, "HISS": -0.4, "HSE06, relaxed": 1.8}, "range_in_decades": 3.1}, "250 °C": {"prefactor_THz": 0.89, "log10_of_the_rate_per_second": {"r²SCAN": 5.3, "HSE06": 4.7, "DD-PBE0": 4.3, "HISS": 3.1, "HSE06, relaxed": 4.6}, "range_in_decades": 2.2}, "400 °C": {"prefactor_THz": 0.81, "log10_of_the_rate_per_second": {"r²SCAN": 6.7, "HSE06": 6.2, "DD-PBE0": 6.0, "HISS": 5.0, "HSE06, relaxed": 6.2}, "range_in_decades": 1.7}}}], "barriers_of_the_other_hops_that_were_found,_in_r²SCAN_at_the_lower_cutoff_eV": [1.4, 1.64, 1.64, 1.94, 2.23]}], "note_on_the_runs": "A run of rough relaxations has up to four, with the time of all and the steps of the longest.", "run_times": ["rough r²SCAN relaxations of a search, in our DFT code, 6 runs (172 atoms): 170 to 1,738 s each on 4 vCPUs (AMD EPYC, Intel Xeon).", "rough r²SCAN bands, with their saddles and descents, in our DFT code, 14 runs (172 atoms): 170 to 6,870 s each on 4 vCPUs (AMD EPYC, Intel Xeon).", "r²SCAN saddle search and single point, in our DFT code, 2 runs (172 atoms): 324 to 436 s each on 8 vCPUs (Intel Xeon).", "single points in HSE06, DD-PBE0, HISS, with the search for lower states, in our DFT code (172 atoms): 43 s on one H100.", "HSE06 saddle search and single point, in our DFT code, 2 runs (172 atoms): 626 to 758 s each on 16 vCPUs (AMD EPYC).", "r²SCAN relaxation and single point, in our DFT code, 2 runs (172 atoms): 263 to 360 s each on 8 vCPUs (Intel Xeon).", "single points in HSE06, DD-PBE0, HISS, with the search for lower states, in our DFT code, 3 runs (172 atoms): 705 to 785 s each on 16 vCPUs (AMD EPYC).", "HSE06 relaxation and single point, in our DFT code, 2 runs (172 atoms): 394 to 415 s each on 16 vCPUs (AMD EPYC).", "the whole cell's rough r²SCAN force constants, by finite differences, in our DFT code, 3 runs (172 atoms): 243 to 271 s each on one H100."]}